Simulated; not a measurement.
{"material": "P-62m Pd₂Ge(10-10) on Fm-3m SrS(100)", "family": "metals on semiconductors and insulators", "design": {"substrate": "SrS", "film": "Pd2Ge", "fit": 1}, "method": "One abrupt interface between two stoichiometric slabs in vacuum, at 0 K, with the film strained to the substrate. Indices are on the axes of each space group's standard setting. Each crystal was relaxed beforehand in r²SCAN+rVV10 in VASP. The learned potential PET-MAD ranked its faces and endings, and with D3 chose the arrangement, and but for magnetic metals and some other magnets set the film's thinning and inner displacements and each slab's far face, which DFT holds as they are. r²SCAN+rVV10 in our DFT code (PAW, 480 eV, dipole correction) relaxed up to 6 Å on each side of the interface, and the same atoms of each slab alone, for up to three pairs of endings. The values are those of the pair with the highest work of separation less the cost of its two cuts, which is the potential's less what the bare slabs gain in DFT. Band edges are those of the unstrained bulk crystals in HSE06, plus any spin–orbit shift from r²SCAN in VASP, lined up by the atoms' potentials in each slab's middle, and followed to the interface along any field there.", "check_against_measurements": {"summary": "The barriers were compared with published measurements on 249 pairs, whatever face was measured and with a pair's two barriers related by its measured gap, and were 0.45 eV off for electrons and 0.53 for holes (root mean square), with the largest misses on wide gaps. Their differences between two substrates under one metal beat predicting none, though for electrons only narrowly without the gaps of over 5 eV, but those between two metals on one substrate didn't: they were 0.44 eV off against 0.38, though 70% of those measured at 0.2 eV or more had the right sign. The works were compared with those of 62 pairs, mostly from liquid drops on ceramics or glass and then raised by 28% (the median by which the solid metals' calculated surface energies exceed their liquids' measured surface tensions), and were 0.76 J/m² too high on average, most of all on nitrides, SiC and diamond, and their differences were worse than predicting none (1.04 against 0.54 J/m²). The dipole is unchecked. Where two metals' barriers were calculated to differ by 0.65 eV or more, the measured difference was typically a third of that, so a ranking of metals is the calculation's, and may not hold in real contacts. The 25 electron barriers that were calculated at 0.6 eV or less, with 1.5 eV or more for holes, were 0.5 eV too low on average. About a fifth of the library was added after this comparison: most of its magnets, ordered alloys and semimetals, every crystal of over 24 atoms, and those with Pr, Nd or a noble gas. Eleven electron barriers with those metals, seven of them Cr's, were then 0.77 eV off, or 0.43 without Cr on BN, which was 2.2 eV too low. Three more were stopped unfinished.", "properties": {"electron barrier": {"bar": "missed, with an error in a change of substrate of 0.63 eV, against a bar of 0.40 and 1.31 for predicting no change", "least_change_taken_as_resolved": "0.65 eV"}, "hole barrier": {"bar": "missed, with an error in a change of substrate of 0.80 eV, against a bar of 0.40 and 1.71 for predicting no change", "least_change_taken_as_resolved": "0.8 eV"}}, "failed": {"a barrier's change between two metals on one substrate": "an error of 0.44 eV, against a bar of 0.40 and 0.38 for predicting no change", "work of separation": "an error in a change of 1.04 J/m², against a bar of 0.45 and 0.54 for predicting no change"}}, "known_limit": "Against measurements of liquid metals on crystals with a gap, this method's works of separation did worse than predicting no change. They are those of ideal, clean faces, and can be many times the measured ones, above all on diamond, SiC and nitrides. Our DFT code often warns that a k-mesh, which is shifted off Γ, lacks the crystal's symmetry. For 107 bulk crystals with that warning, the HSE06 gaps were within 0.1 eV of VASP's. Its effect on the slabs is untested.", "warnings": ["Nothing tests how far the two crystals would react in time, or whether this interface could be grown. Other faces, endings or oxygen contents can give very different values."], "substrate": {"formula": "SrS", "space_group": "Fm-3m", "lattice_lengths_A": [6.025, 6.025, 6.025], "face": "(100)", "cells_in_the_ending": 1, "outer_planes_before_relaxing": "SrS, SrS at 3.0 Å", "on_the_relaxed_bare_face": "each element's outermost atom lies at a depth of 0.0 Å for S and 0.1 Å for Sr", "hse06_gap_eV": 3.42, "r2scan_rvv10_gap_without_spin_orbit_coupling_eV": 2.86, "spin_orbit_coupling_included": true, "bare_ionisation_energy_eV": 5.22, "bare_electron_affinity_eV": 1.8}, "film": {"formula": "Pd2Ge", "space_group": "P-62m", "lattice_lengths_A": [6.668, 6.668, 3.485], "face": "(10-10)", "cells_in_the_ending": 1, "outer_planes_before_relaxing": "Pd, Ge at 0.3 Å, Pd at 0.7 Å, Pd₂Ge at 2.3 Å", "on_the_relaxed_bare_face": "each element's outermost atom lies at a depth of 0.0 Å for Pd and 0.2 Å for Ge", "note": "The lattice lengths are the unstrained crystal's, and the bare levels the strained film's.", "bare_work_function_eV": 4.8}, "fit": "4 cells of Pd₂Ge(10-10) on 5 of SrS(100), with [1-21-6] along [01-3], in 90.7 Å² and 132 atoms; the film is strained by +1.0% and −3.4% in the plane and +1.9% along its normal", "values": {"electron_barrier_eV": 1.33, "hole_barrier_eV": 2.08, "work_of_separation_J_per_m2": 0.91, "shortest_distance_across_A": 2.53, "interface_dipole_eV": 1.67}, "standard_errors": {"work_of_separation_J_per_m2": 0.03, "electron_barrier_eV": 0.07, "hole_barrier_eV": 0.07, "interface_dipole_eV": 0.11, "shortest_distance_across_A": 0.06}, "definitions": {"electron_barrier_eV": "The substrate's conduction edge less the Fermi level.", "hole_barrier_eV": "The Fermi level less the substrate's valence edge.", "work_of_separation_J_per_m2": "The energy to part the interface into two relaxed slabs, with the film still strained.", "shortest_distance_across_A": "The shortest distance between an atom of the substrate and one of the film.", "interface_dipole_eV": "How far joining raises the film's levels against the substrate's, from where a common vacuum level puts them.", "standard_errors": "Rough allowances for tied endings, a field in a slab, charge in r²SCAN's bands or a semimetal's gap on the k-mesh. They aren't statistical, and leave out the method's own error."}, "search": ["the learned potential PET-MAD, with D3's dispersion, relaxed 30 placings of 3 pairs of endings, and has a work of separation of 0.99 J/m² for this one", "SrS ends, before relaxing and in one cell of its face, in SrS, SrS at 3.0 Å", "Pd₂Ge ends, before relaxing and in one cell of its face, in Pd, Ge at 0.3 Å, Pd at 0.7 Å, Pd₂Ge at 2.3 Å"], "other_endings": ["in the same DFT with Pd₂Ge ending in Pd, Ge at 0.4 Å, Pd at 0.7 Å, Pd at 2.0 Å, which ranks 0.01 J/m² behind: electron barrier 1.48 eV, hole barrier 1.94 eV, dipole +1.44 eV and work of separation 0.97 J/m², with a bare work function of 4.72 eV for Pd₂Ge and Pd–S nearest across (its joined cell's furthest atom, of Pd, moved 0.78 Å)", "in the same DFT with Pd₂Ge ending in Pd₂Ge, Pd at 1.5 Å, Ge at 1.9 Å, Pd at 2.3 Å, which ranks 0.09 J/m² behind: electron barrier 1.25 eV, hole barrier 2.17 eV, dipole +1.70 eV and work of separation 0.91 J/m², with a bare work function of 4.75 eV for Pd₂Ge and Pd–S nearest across (its joined cell's furthest atom, of Pd, moved 0.51 Å)", "another pair of endings ties with the first, in this ranking or in the potential's alone, so its values could have come first"], "bonding": "shortest distance across 2.53 Å (Pd–S, the film's atom first); contacts within 1.17 times their covalent radii and 0.7 Å of both atoms' shortest: Pd–S 4.4 per nm² at 2.53–2.62 Å, Pd–Sr 6.6 per nm² at 2.89–3.42 Å, Ge–Sr 2.2 per nm² at 3.16–3.21 Å", "structure": {"cell_A": [[4.26, 8.521, 0.0], [-8.521, 4.26, 0.0], [0.0, 0.0, 40.96]], "symbols": "Sr S Sr S Sr S Sr S Sr S Sr S Sr S Sr S Sr S Sr S Sr S Sr S Sr S Sr S Sr S Sr S Sr S Sr S Sr S Sr S Sr S Sr S Sr S Sr S Sr S Sr S Sr S Sr S Sr S Sr S Pd Ge Pd Pd Pd Ge Pd Ge Pd Pd Ge Pd Pd Pd Ge Pd Ge Pd Pd Ge Pd Pd Pd Ge Pd Ge Pd Pd Ge Pd Pd Pd Ge Pd Ge Pd Pd Ge Pd Pd Pd Ge Pd Ge Pd Pd Ge Pd Pd Pd Ge Pd Ge Pd Pd Ge Pd Pd Pd Ge Pd Ge Pd Pd Ge Pd Pd Pd Ge Pd Ge Pd", "substrate_atoms": 60, "positions_from_the_learned_potential_A": [[-2.13, 6.39, 6.67], [-4.26, 8.52, 6.62], [-4.26, 4.26, 9.61], [-2.13, 6.39, 9.63], [-2.13, 6.39, 12.63], [-4.26, 4.26, 12.63], [-4.26, 4.26, 15.65], [-2.13, 6.39, 15.65], [-2.13, 6.4, 18.67], [-4.26, 4.27, 18.69], [-4.27, 4.24, 21.76], [-2.06, 6.48, 21.67], [-2.13, 10.65, 6.67], [-8.52, 4.26, 6.62], [-4.26, 8.52, 9.61], [-2.13, 10.65, 9.63], [-2.13, 10.65, 12.63], [-4.26, 8.52, 12.63], [-4.26, 8.52, 15.65], [-2.13, 10.65, 15.65], [-2.12, 10.65, 18.66], [-4.28, 8.51, 18.68], [-4.3, 8.53, 21.69], [-2.13, 10.63, 21.6], [-6.39, 6.39, 6.67], [0.0, 4.26, 6.62], [-8.52, 4.26, 9.61], [-6.39, 6.39, 9.63], [-6.39, 6.39, 12.63], [0.0, 0.0, 12.63], [0.0, 0.0, 15.65], [-6.39, 6.39, 15.65], [-6.39, 6.36, 18.68], [4.25, 8.51, 18.63], [4.18, 8.5, 21.58], [-6.42, 6.31, 21.74], [2.13, 6.39, 6.67], [0.0, 8.52, 6.62], [0.0, 4.26, 9.61], [2.13, 6.39, 9.63], [2.13, 6.39, 12.63], [-0.0, 4.26, 12.63], [-0.0, 4.26, 15.65], [2.13, 6.39, 15.65], [2.13, 6.38, 18.66], [0.0, 4.25, 18.64], [-0.02, 4.26, 21.6], [2.11, 6.38, 21.68], [-2.13, 2.13, 6.67], [-4.26, 4.26, 6.62], [0.0, 8.52, 9.61], [-2.13, 2.13, 9.63], [-2.13, 2.13, 12.63], [-0.0, 8.52, 12.63], [-0.0, 8.52, 15.65], [-2.13, 2.13, 15.65], [-2.14, 2.14, 18.64], [0.01, 8.52, 18.62], [0.03, 8.58, 21.58], [-2.16, 2.13, 21.61], [-3.91, 6.25, 34.34], [1.29, 6.21, 34.11], [-1.06, 5.42, 33.89], [0.05, 7.57, 32.25], [-3.59, 4.58, 32.12], [-2.39, 6.76, 32.3], [-1.05, 5.43, 30.64], [-5.11, 4.07, 30.25], [-3.66, 6.33, 29.89], [-0.5, 7.4, 28.77], [-1.93, 5.14, 28.35], [-4.25, 4.31, 27.92], [-3.17, 6.48, 26.35], [-0.43, 5.8, 26.52], [-5.56, 5.73, 26.33], [-4.28, 4.26, 24.83], [-1.98, 4.96, 24.59], [-0.87, 7.11, 24.07], [-2.85, 3.05, 34.34], [-6.16, 7.27, 34.11], [0.0, 2.23, 33.89], [1.12, 4.37, 32.25], [-2.52, 1.39, 32.12], [-1.32, 3.56, 32.3], [0.02, 2.23, 30.64], [0.21, 9.4, 30.25], [-2.59, 3.14, 29.89], [0.6, 4.24, 28.68], [-0.85, 1.87, 28.35], [1.09, 9.53, 27.89], [-2.03, 3.25, 26.5], [0.73, 2.41, 26.53], [-4.51, 2.35, 26.3], [1.16, 9.88, 24.45], [-0.71, 1.98, 24.52], [0.34, 4.19, 24.46], [2.48, 8.38, 34.34], [-5.1, 4.08, 34.11], [-3.19, 11.82, 33.89], [-6.34, 5.44, 32.25], [2.8, 6.71, 32.12], [-0.26, 0.37, 32.3], [-3.18, 11.82, 30.64], [1.28, 6.2, 30.25], [2.73, 8.46, 29.89], [-6.81, 5.26, 28.73], [-4.04, 11.58, 28.3], [2.09, 6.64, 27.91], [3.25, 8.61, 26.21], [-6.73, 3.57, 26.4], [0.92, 7.81, 25.82], [2.29, 6.33, 24.25], [-3.92, 11.55, 24.51], [-6.93, 5.32, 24.07], [-4.98, 9.44, 34.34], [0.23, 9.4, 34.11], [-2.13, 8.62, 33.89], [-1.01, 10.76, 32.25], [-4.65, 7.78, 32.12], [-3.45, 9.95, 32.3], [-2.11, 8.62, 30.64], [-6.18, 7.27, 30.25], [-4.72, 9.53, 29.89], [-1.55, 10.55, 28.64], [-2.96, 8.33, 28.32], [-5.31, 7.6, 27.93], [-4.2, 9.79, 26.39], [-1.38, 8.71, 26.41], [1.88, 4.77, 26.35], [-5.35, 7.64, 24.74], [-3.0, 8.34, 24.61], [-1.69, 10.43, 24.09]], "relaxed_positions_A": [[-2.13, 6.39, 6.67], [-4.26, 8.52, 6.62], [-4.26, 4.26, 9.61], [-2.13, 6.39, 9.63], [-2.13, 6.39, 12.63], [-4.26, 4.26, 12.63], [-4.26, 4.26, 15.65], [-2.13, 6.39, 15.65], [-2.12, 6.39, 18.67], [-4.24, 4.26, 18.68], [-4.24, 4.22, 21.76], [-2.03, 6.45, 21.69], [-2.13, 10.65, 6.67], [-8.52, 4.26, 6.62], [-4.26, 8.52, 9.61], [-2.13, 10.65, 9.63], [-2.13, 10.65, 12.63], [-4.26, 8.52, 12.63], [-4.26, 8.52, 15.65], [-2.13, 10.65, 15.65], [-2.11, 10.64, 18.65], [-4.26, 8.5, 18.67], [-4.26, 8.51, 21.68], [-2.1, 10.61, 21.6], [-6.39, 6.39, 6.67], [0.0, 4.26, 6.62], [-8.52, 4.26, 9.61], [-6.39, 6.39, 9.63], [-6.39, 6.39, 12.63], [0.0, 0.0, 12.63], [0.0, 0.0, 15.65], [-6.39, 6.39, 15.65], [-6.37, 6.36, 18.67], [4.27, 8.5, 18.61], [4.2, 8.48, 21.55], [-6.39, 6.28, 21.71], [2.13, 6.39, 6.67], [0.0, 8.52, 6.62], [0.0, 4.26, 9.61], [2.13, 6.39, 9.63], [2.13, 6.39, 12.63], [0.0, 4.26, 12.63], [0.0, 4.26, 15.65], [2.13, 6.39, 15.65], [2.14, 6.37, 18.65], [0.02, 4.24, 18.64], [0.02, 4.22, 21.6], [2.14, 6.35, 21.66], [-2.13, 2.13, 6.67], [-4.26, 4.26, 6.62], [0.0, 8.52, 9.61], [-2.13, 2.13, 9.63], [-2.13, 2.13, 12.63], [0.0, 8.52, 12.63], [0.0, 8.52, 15.65], [-2.13, 2.13, 15.65], [-2.13, 2.13, 18.63], [0.02, 8.51, 18.63], [0.07, 8.56, 21.62], [-2.13, 2.1, 21.59], [-3.92, 6.26, 34.35], [1.28, 6.22, 34.12], [-1.07, 5.44, 33.9], [0.04, 7.59, 32.26], [-3.6, 4.6, 32.13], [-2.4, 6.77, 32.31], [-1.06, 5.45, 30.65], [-5.12, 4.09, 30.26], [-3.67, 6.35, 29.9], [-0.49, 7.41, 28.78], [-1.96, 5.18, 28.36], [-4.3, 4.41, 27.93], [-3.18, 6.46, 26.25], [-0.46, 5.81, 26.52], [-5.58, 5.76, 26.22], [-4.27, 4.2, 24.83], [-1.96, 4.85, 24.62], [-1.04, 7.05, 24.05], [-2.86, 3.07, 34.35], [-6.17, 7.29, 34.12], [-0.0, 2.25, 33.9], [1.11, 4.39, 32.26], [-2.53, 1.4, 32.13], [-1.33, 3.58, 32.31], [0.01, 2.25, 30.65], [0.2, 9.41, 30.26], [-2.6, 3.15, 29.9], [0.66, 4.27, 28.71], [-0.87, 1.86, 28.36], [1.08, 9.51, 27.88], [-2.08, 3.28, 26.61], [0.69, 2.39, 26.55], [-4.59, 2.38, 26.39], [1.12, 9.98, 24.55], [-0.75, 2.04, 24.51], [0.38, 4.2, 24.47], [2.47, 8.39, 34.35], [-5.11, 4.09, 34.12], [-3.2, 11.83, 33.9], [-6.35, 5.46, 32.26], [2.79, 6.73, 32.13], [-0.27, 0.38, 32.31], [-3.19, 11.84, 30.65], [1.27, 6.22, 30.26], [2.72, 8.48, 29.9], [-6.83, 5.28, 28.76], [-4.07, 11.6, 28.3], [2.08, 6.7, 27.88], [3.18, 8.62, 26.11], [-6.78, 3.63, 26.4], [0.87, 7.78, 25.74], [2.33, 6.38, 24.21], [-3.92, 11.63, 24.47], [-6.94, 5.43, 24.05], [-4.99, 9.46, 34.35], [0.22, 9.42, 34.12], [-2.13, 8.64, 33.9], [-1.02, 10.78, 32.26], [-4.66, 7.79, 32.13], [-3.46, 9.97, 32.31], [-2.12, 8.64, 30.65], [-6.19, 7.28, 30.26], [-4.73, 9.54, 29.9], [-1.54, 10.58, 28.65], [-2.96, 8.32, 28.3], [-5.27, 7.56, 27.92], [-4.23, 9.83, 26.38], [-1.38, 8.69, 26.41], [1.85, 4.76, 26.41], [-5.38, 7.74, 24.73], [-3.04, 8.4, 24.64], [-1.75, 10.46, 24.1]], "largest_force_eV_per_A": 0.05}, "run_times": ["structure search with the learned potential PET-MAD and D3 (132 atoms): 214 s on 16 vCPUs (AMD EPYC).", "r²SCAN+rVV10 potentials and edges of a bulk crystal in our DFT code (2 atoms): 4 s on 16 vCPUs (AMD EPYC).", "HSE06 band edges of a bulk crystal in our DFT code (2 atoms): 4 s on 16 vCPUs (AMD EPYC).", "r²SCAN+rVV10 relaxation of a slab in our DFT code, 7 runs (60 to 132 atoms): 55 to 454 s each on 16 vCPUs (AMD EPYC).", "r²SCAN+rVV10 single point of a slab in our DFT code, 7 runs (60 to 132 atoms): 71 to 529 s each on 16 vCPUs (AMD EPYC)."]}